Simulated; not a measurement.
{"material": "amorphous Ge₂₁As₁₃Se₆₆", "family": "chalcogenide glasses", "design": {"Ge": 21, "As": 13, "Sb": 0, "Si": 0, "Ga": 0, "chalcogens": {"Se": 100}}, "nominal_atomic_percent": {"Ge": 21, "As": 13, "Se": 66.0}, "method": "One small cell of this glass, which a learned potential quenched from the melt. r²SCAN-D3 in the DFT code relaxed the atoms without spin, in a cell whose volume the potential had set, and HSE06 was run on the result. A gap lies between a cell's highest filled and lowest empty levels at Γ. The gap without tail states leaves about four orbitals per hundred atoms out of each band. The formation energy is from the elements' crystals, with no correction. The quench is many orders of magnitude faster than any real melt's, and the glass has no hydrogen or pores, so a deposited film may be denser or lighter. This composition may crystallise or unmix when it is really melted. In tests r²SCAN-D3 lowered the potential's resting cells by 20 to 75 meV/atom, so the potential's structures are approximate.", "check_against_measurements": "None of these values has been checked against measurements.", "atoms_in_the_cell": {"As": 10, "Ge": 16, "Se": 51}, "shows_crystalline_order": false, "formation_energy_ev_per_atom": -0.147, "r2scan_gap_ev": 1.61, "r2scan_gap_without_tail_states_ev": 1.888, "hse06_gap_ev": 2.151, "hse06_gap_without_tail_states_ev": 2.48, "relaxation": {"converged": true, "steps": 22, "energy_change_ev": -2.579, "largest_force_left_ev_per_angstrom": 0.056}, "structure_from_the_learned_potential": {"cubic_cell_side_angstrom": 13.507, "positions_angstrom": {"As": [[8.177, 4.535, 1.12], [13.152, 6.826, 1.652], [9.797, 2.277, 3.116], [13.418, 8.142, 7.763], [13.26, 9.927, 3.75], [10.519, 1.576, 6.733], [4.506, 1.889, 10.033], [6.912, 9.514, 8.215], [12.924, 0.962, 9.33], [2.717, 5.722, 8.662]], "Ge": [[2.831, 2.124, 13.202], [5.963, 4.998, 4.506], [6.881, 11.132, 3.845], [9.569, 12.545, 4.613], [11.195, 3.445, 13.357], [13.14, 1.631, 11.732], [12.4, 4.463, 8.29], [3.877, 9.136, 10.021], [6.495, 9.611, 0.589], [9.169, 4.715, 6.362], [10.25, 7.735, 8.219], [12.516, 9.579, 0.378], [3.464, 2.623, 3.159], [2.644, 0.578, 5.314], [4.369, 12.221, 8.409], [5.541, 6.748, 1.453]], "Se": [[8.342, 2.101, 1.186], [10.713, 1.963, 9.125], [0.803, 5.965, 7.077], [9.435, 4.844, 12.597], [5.994, 11.634, 1.66], [1.044, 7.944, 3.313], [11.115, 8.17, 1.687], [3.65, 10.566, 11.854], [5.98, 4.83, 0.129], [8.274, 2.517, 6.655], [5.466, 9.903, 5.067], [8.226, 5.837, 4.465], [1.634, 10.767, 5.042], [11.408, 10.642, 12.087], [2.419, 3.767, 1.373], [7.577, 7.928, 1.883], [2.237, 2.943, 5.175], [5.82, 2.87, 3.488], [7.361, 13.377, 4.547], [7.839, 10.132, 12.204], [0.763, 12.775, 5.935], [13.17, 3.991, 12.125], [9.164, 10.342, 3.838], [2.966, 3.335, 11.167], [9.207, 9.737, 8.939], [9.543, 11.316, 13.327], [10.246, 12.646, 6.881], [4.466, 8.457, 0.09], [4.357, 6.439, 3.493], [11.503, 8.162, 6.247], [3.33, 13.265, 10.293], [6.158, 1.704, 11.807], [12.113, 7.439, 9.684], [3.238, 0.25, 3.022], [0.613, 2.644, 8.159], [6.063, 8.179, 10.058], [4.872, 0.966, 0.115], [11.04, 1.147, 12.742], [11.015, 0.191, 3.108], [4.607, 0.313, 6.657], [5.481, 4.753, 6.839], [8.746, 5.908, 8.394], [1.165, 0.43, 13.101], [11.482, 4.362, 5.929], [6.631, 11.786, 8.981], [4.237, 6.745, 7.084], [11.547, 3.689, 2.204], [0.512, 7.916, 13.167], [2.191, 7.438, 10.267], [0.102, 11.216, 1.707], [3.305, 10.163, 7.941]]}}, "structure_relaxed_by_dft": {"cubic_cell_side_angstrom": 13.507, "positions_angstrom": {"As": [[8.338, 4.668, 1.069], [13.363, 6.832, 2.271], [9.853, 2.324, 3.132], [13.431, 8.147, 7.556], [13.03, 10.208, 3.758], [10.668, 1.57, 6.834], [4.638, 1.11, 10.15], [6.979, 9.38, 8.111], [13.069, 0.877, 9.377], [2.757, 5.9, 8.655]], "Ge": [[2.884, 1.983, 13.204], [5.838, 4.856, 4.592], [6.96, 11.428, 3.831], [9.586, 12.623, 4.728], [11.236, 3.513, 13.294], [13.114, 1.678, 11.735], [12.455, 4.394, 8.399], [3.823, 9.463, 9.854], [6.791, 9.565, 0.633], [9.189, 4.656, 6.461], [10.256, 7.84, 8.165], [12.705, 9.307, 0.46], [3.283, 2.659, 3.093], [2.277, 0.797, 5.251], [4.701, 11.607, 6.747], [5.694, 6.843, 1.591]], "Se": [[8.347, 2.227, 1.245], [10.842, 1.816, 9.23], [0.823, 5.852, 7.129], [9.511, 4.917, 12.492], [6.812, 11.761, 1.496], [0.904, 8.246, 3.996], [11.31, 8.067, 1.942], [3.249, 11.171, 11.46], [6.11, 4.971, 0.199], [8.385, 2.489, 7.003], [5.045, 10.379, 4.732], [8.161, 5.462, 4.446], [1.26, 11.138, 5.158], [11.583, 10.189, 12.081], [2.503, 3.82, 1.19], [7.733, 7.971, 2.127], [2.033, 3.146, 5.058], [5.63, 2.803, 3.471], [7.404, 0.07, 4.687], [8.015, 9.946, 12.15], [0.385, 13.15, 6.047], [13.191, 4.052, 12.039], [9.04, 10.349, 4.296], [3.352, 2.913, 11.09], [9.183, 9.804, 8.911], [9.795, 11.078, 13.325], [10.311, 12.692, 6.965], [4.616, 8.605, 0.403], [4.445, 6.513, 3.602], [11.469, 8.209, 6.156], [2.858, 12.899, 9.968], [6.025, 0.564, 11.967], [12.179, 7.702, 9.556], [2.828, 0.301, 3.001], [0.676, 2.575, 8.107], [5.984, 8.553, 10.2], [4.644, 0.508, 0.371], [10.939, 1.255, 12.669], [10.922, 0.136, 3.029], [4.2, 0.423, 6.635], [5.286, 4.67, 6.906], [8.651, 6.112, 8.304], [1.017, 0.535, 13.248], [11.466, 4.531, 5.976], [6.53, 11.752, 8.215], [4.397, 6.869, 7.199], [11.594, 3.718, 2.157], [0.802, 7.561, 0.163], [2.2, 7.706, 10.186], [0.169, 11.12, 1.631], [3.125, 10.032, 7.662]]}}, "run_times": ["a learned potential's quench at 0.5 K/ps in LAMMPS, 4 melts to a run, 4 runs (400 atoms): 4,721 to 5,081 s each on 4 vCPUs (AMD EPYC, Intel Xeon).", "a learned potential's quench of 6 small cells in LAMMPS (80 atoms): 249 s on 4 vCPUs (Intel Xeon).", "r²SCAN-D3 relaxation, 6 runs (77 to 80 atoms): 118 to 371 s each on 16 vCPUs (AMD EPYC, Intel Xeon).", "r²SCAN-D3 single point, 6 runs (77 to 80 atoms): 10 to 36 s each on 16 vCPUs (AMD EPYC, Intel Xeon).", "HSE06 single point, 6 runs (77 to 80 atoms): 26 to 36 s each on 16 vCPUs (AMD EPYC)."]}